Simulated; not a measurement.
{"material": "Im-3m Fe(110) on Fm-3m BaF₂(110)", "family": "metals on semiconductors and insulators", "design": {"substrate": "BaF2", "film": "Fe", "fit": 1}, "method": "One abrupt interface between two stoichiometric slabs in vacuum, at 0 K, with the film strained to the substrate. Indices are on the axes of each space group's standard setting. Each crystal was relaxed beforehand in r²SCAN+rVV10 in VASP. The learned potential PET-MAD ranked its faces and endings, and with D3 chose the arrangement, and but for magnetic metals and some other magnets set the film's thinning and inner displacements and each slab's far face, which DFT holds as they are. r²SCAN+rVV10 in our DFT code (PAW, 480 eV, dipole correction) relaxed up to 6 Å on each side of the interface, and the same atoms of each slab alone, for up to three pairs of endings. The values are those of the pair with the highest work of separation less the cost of its two cuts, which is the potential's less what the bare slabs gain in DFT. Band edges are those of the unstrained bulk crystals in HSE06, plus any spin–orbit shift from r²SCAN in VASP, lined up by the atoms' potentials in each slab's middle, and followed to the interface along any field there.", "check_against_measurements": {"summary": "The barriers were compared with published measurements on 249 pairs, whatever face was measured and with a pair's two barriers related by its measured gap, and were 0.45 eV off for electrons and 0.53 for holes (root mean square), with the largest misses on wide gaps. Their differences between two substrates under one metal beat predicting none, though for electrons only narrowly without the gaps of over 5 eV, but those between two metals on one substrate didn't: they were 0.44 eV off against 0.38, though 70% of those measured at 0.2 eV or more had the right sign. The works were compared with those of 62 pairs, mostly from liquid drops on ceramics or glass and then raised by 28% (the median by which the solid metals' calculated surface energies exceed their liquids' measured surface tensions), and were 0.76 J/m² too high on average, most of all on nitrides, SiC and diamond, and their differences were worse than predicting none (1.04 against 0.54 J/m²). The dipole is unchecked. Where two metals' barriers were calculated to differ by 0.65 eV or more, the measured difference was typically a third of that, so a ranking of metals is the calculation's, and may not hold in real contacts. The 25 electron barriers that were calculated at 0.6 eV or less, with 1.5 eV or more for holes, were 0.5 eV too low on average. About a fifth of the library was added after this comparison: most of its magnets, ordered alloys and semimetals, every crystal of over 24 atoms, and those with Pr, Nd or a noble gas. Eleven electron barriers with those metals, seven of them Cr's, were then 0.77 eV off, or 0.43 without Cr on BN, which was 2.2 eV too low. Three more were stopped unfinished.", "properties": {"electron barrier": {"bar": "missed, with an error in a change of substrate of 0.63 eV, against a bar of 0.40 and 1.31 for predicting no change", "least_change_taken_as_resolved": "0.65 eV"}, "hole barrier": {"bar": "missed, with an error in a change of substrate of 0.80 eV, against a bar of 0.40 and 1.71 for predicting no change", "least_change_taken_as_resolved": "0.8 eV"}}, "failed": {"a barrier's change between two metals on one substrate": "an error of 0.44 eV, against a bar of 0.40 and 0.38 for predicting no change", "work of separation": "an error in a change of 1.04 J/m², against a bar of 0.45 and 0.54 for predicting no change"}}, "known_limit": "Against measurements of liquid metals on crystals with a gap, this method's works of separation did worse than predicting no change. They are those of ideal, clean faces, and can be many times the measured ones, above all on diamond, SiC and nitrides. Our DFT code often warns that a k-mesh, which is shifted off Γ, lacks the crystal's symmetry. For 107 bulk crystals with that warning, the HSE06 gaps were within 0.1 eV of VASP's. Its effect on the slabs is untested.", "warnings": ["Nothing tests how far the two crystals would react in time, or whether this interface could be grown. Other faces, endings or oxygen contents can give very different values."], "substrate": {"formula": "BaF2", "space_group": "Fm-3m", "lattice_lengths_A": [6.155, 6.155, 6.155], "face": "(110)", "cells_in_the_ending": 1, "outer_planes_before_relaxing": "BaF₂, BaF₂ at 2.2 Å", "on_the_relaxed_bare_face": "each element's outermost atom lies at a depth of 0.0 Å for F and 0.1 Å for Ba", "hse06_gap_eV": 8.84, "r2scan_rvv10_gap_without_spin_orbit_coupling_eV": 7.31, "spin_orbit_coupling_included": true, "bare_ionisation_energy_eV": 8.22, "bare_electron_affinity_eV": -0.61}, "film": {"formula": "Fe", "space_group": "Im-3m", "lattice_lengths_A": [2.855, 2.855, 2.855], "face": "(110)", "cells_in_the_ending": 1, "outer_planes_before_relaxing": "Fe, Fe at 2.0 Å", "note": "The lattice lengths are the unstrained crystal's, and the bare levels the strained film's.", "bare_work_function_eV": 4.88}, "fit": "9 cells of Fe(110) on 2 of BaF₂(110), with [1-1-1] along [1-1-2], in 53.6 Å² and 108 atoms; the film is strained by +1.6% and +1.6% in the plane and −1.8% along its normal", "values": {"electron_barrier_eV": 2.5, "hole_barrier_eV": 6.33, "work_of_separation_J_per_m2": 0.4, "shortest_distance_across_A": 2.14, "interface_dipole_eV": 3.0}, "standard_errors": {}, "definitions": {"electron_barrier_eV": "The substrate's conduction edge less the Fermi level.", "hole_barrier_eV": "The Fermi level less the substrate's valence edge.", "work_of_separation_J_per_m2": "The energy to part the interface into two relaxed slabs, with the film still strained.", "shortest_distance_across_A": "The shortest distance between an atom of the substrate and one of the film.", "interface_dipole_eV": "How far joining raises the film's levels against the substrate's, from where a common vacuum level puts them."}, "search": ["the learned potential PET-MAD, with D3's dispersion, relaxed 32 placings, and has a work of separation of 0.68 J/m² for this one", "BaF₂ ends, before relaxing and in one cell of its face, in BaF₂, BaF₂ at 2.2 Å", "the potential has no spin, and was given Cr in place of Fe", "in the search, ferromagnetic Fe kept its bulk's structure throughout"], "other_endings": [], "bonding": "shortest distance across 2.14 Å (Fe–F, the film's atom first); contacts within 1.17 times their covalent radii and 0.7 Å of both atoms' shortest: Fe–F 1.9 per nm² at 2.14 Å, Fe–Ba 5.6 per nm² at 3.15–3.79 Å", "structure": {"cell_A": [[4.352, 6.155, 0.0], [-4.352, 6.155, 0.0], [0.0, 0.0, 44.8]], "symbols": "Ba F F Ba F F Ba F F Ba F F Ba F F Ba F F Ba F F Ba F F Ba F F Ba F F Ba F F Ba F F Ba F F Ba F F Ba F F Ba F F Ba F F Ba F F Fe Fe Fe Fe Fe Fe Fe Fe Fe Fe Fe Fe Fe Fe Fe Fe Fe Fe Fe Fe Fe Fe Fe Fe Fe Fe Fe Fe Fe Fe Fe Fe Fe Fe Fe Fe Fe Fe Fe Fe Fe Fe Fe Fe Fe Fe Fe Fe Fe Fe Fe Fe Fe Fe", "substrate_atoms": 54, "positions_from_the_learned_potential_A": [[4.35, 6.16, 7.24], [-2.18, 7.58, 7.16], [2.18, 4.73, 7.15], [2.17, 3.08, 9.22], [-0.0, 4.63, 9.3], [0.0, 1.53, 9.3], [4.35, 6.16, 11.49], [-2.18, 7.7, 11.46], [2.18, 4.61, 11.46], [-2.18, 9.23, 13.66], [0.0, 4.62, 13.66], [0.0, 1.54, 13.66], [0.0, 0.0, 15.83], [-2.18, 7.69, 15.83], [2.18, 4.62, 15.83], [2.18, 3.08, 18.01], [0.0, 4.62, 18.01], [0.0, 1.54, 18.01], [-4.35, 6.16, 20.16], [-2.17, 7.68, 20.26], [2.19, 4.63, 20.22], [2.19, 3.12, 22.33], [0.02, 4.61, 22.34], [0.02, 1.54, 22.64], [0.01, 12.14, 24.64], [-2.09, 7.35, 26.0], [2.19, 4.73, 24.3], [-0.0, 6.16, 7.24], [2.18, 7.58, 7.16], [-2.18, 4.73, 7.15], [2.17, 9.23, 9.22], [-0.0, 10.78, 9.3], [0.0, 7.68, 9.3], [-0.0, 6.16, 11.49], [2.18, 7.7, 11.46], [-2.18, 4.61, 11.46], [-2.18, 3.08, 13.66], [0.0, 10.77, 13.66], [-0.0, 7.69, 13.66], [0.0, 6.16, 15.83], [2.18, 7.69, 15.83], [-2.18, 4.62, 15.83], [-2.18, 3.08, 18.01], [0.0, 10.77, 18.01], [-0.0, 7.69, 18.01], [0.01, 6.16, 20.15], [2.19, 7.69, 20.27], [-2.17, 4.62, 20.23], [-2.16, 3.13, 22.34], [0.01, 10.76, 22.34], [0.02, 7.71, 22.6], [0.03, 6.02, 24.61], [2.17, 7.28, 25.99], [-2.15, 4.78, 24.31], [1.04, 7.61, 37.65], [1.53, 6.25, 35.66], [1.04, 7.61, 33.68], [1.53, 6.25, 31.7], [1.04, 7.61, 29.72], [1.53, 6.25, 27.73], [-1.86, 3.51, 37.65], [-1.38, 2.14, 35.66], [-1.86, 3.51, 33.68], [-1.38, 2.14, 31.7], [-1.86, 3.51, 29.72], [-1.38, 2.14, 27.73], [0.08, 10.35, 37.65], [0.56, 8.98, 35.66], [0.08, 10.35, 33.68], [0.56, 8.98, 31.7], [0.08, 10.35, 29.72], [0.56, 8.98, 27.73], [-0.41, 5.56, 37.65], [0.08, 4.19, 35.66], [-0.41, 5.56, 33.68], [0.08, 4.19, 31.7], [-0.41, 5.56, 29.72], [0.08, 4.19, 27.73], [-2.83, 6.25, 37.65], [-2.34, 4.88, 35.66], [-2.83, 6.25, 33.68], [-2.34, 4.88, 31.7], [-2.83, 6.25, 29.72], [-2.34, 4.88, 27.73], [3.46, 6.93, 37.65], [-0.41, 11.72, 35.66], [3.46, 6.93, 33.68], [-0.41, 11.72, 31.7], [3.46, 6.93, 29.72], [-0.41, 11.72, 27.73], [-1.38, 8.3, 37.65], [-0.89, 6.93, 35.66], [-1.38, 8.3, 33.68], [-0.89, 6.93, 31.7], [-1.38, 8.3, 29.72], [-0.89, 6.93, 27.73], [0.56, 2.83, 37.65], [-3.31, 7.61, 35.66], [0.56, 2.83, 33.68], [-3.31, 7.61, 31.7], [0.56, 2.83, 29.72], [-3.31, 7.61, 27.73], [2.01, 4.88, 37.65], [-1.86, 9.67, 35.66], [2.01, 4.88, 33.68], [-1.86, 9.67, 31.7], [2.01, 4.88, 29.72], [-1.86, 9.67, 27.73]], "relaxed_positions_A": [[4.35, 6.16, 7.24], [-2.18, 7.58, 7.16], [2.18, 4.73, 7.15], [2.17, 3.08, 9.22], [-0.0, 4.63, 9.3], [0.0, 1.53, 9.3], [4.35, 6.16, 11.49], [-2.18, 7.7, 11.46], [2.18, 4.61, 11.46], [-2.18, 9.23, 13.66], [0.0, 4.62, 13.66], [0.0, 1.54, 13.66], [0.0, 0.0, 15.83], [-2.18, 7.69, 15.83], [2.18, 4.62, 15.83], [2.18, 3.08, 18.01], [0.0, 4.62, 18.01], [0.0, 1.54, 18.01], [-4.35, 6.14, 20.21], [-2.18, 7.67, 20.18], [2.17, 4.59, 20.18], [2.19, 3.07, 22.33], [-0.0, 4.49, 22.24], [0.0, 1.51, 22.49], [-0.03, 12.31, 24.61], [-1.9, 7.54, 25.67], [2.23, 4.97, 23.96], [-0.0, 6.16, 7.24], [2.18, 7.58, 7.16], [-2.18, 4.73, 7.15], [2.17, 9.23, 9.22], [-0.0, 10.78, 9.3], [0.0, 7.68, 9.3], [-0.0, 6.16, 11.49], [2.18, 7.7, 11.46], [-2.18, 4.61, 11.46], [-2.18, 3.08, 13.66], [0.0, 10.77, 13.66], [0.0, 7.69, 13.66], [0.0, 6.16, 15.83], [2.18, 7.69, 15.83], [-2.18, 4.62, 15.83], [-2.18, 3.08, 18.01], [0.0, 10.77, 18.01], [0.0, 7.69, 18.01], [-0.0, 6.13, 20.19], [2.17, 7.68, 20.21], [-2.17, 4.59, 20.19], [-2.2, 3.08, 22.37], [-0.0, 10.65, 22.22], [-0.0, 7.65, 22.44], [0.02, 6.0, 24.46], [2.01, 7.49, 25.56], [-2.24, 5.04, 23.97], [1.04, 7.79, 37.48], [1.53, 6.43, 35.49], [1.04, 7.79, 33.51], [1.52, 6.44, 31.51], [1.04, 7.79, 29.46], [1.57, 6.39, 27.48], [-1.86, 3.69, 37.48], [-1.37, 2.32, 35.49], [-1.86, 3.69, 33.51], [-1.37, 2.33, 31.53], [-1.83, 3.67, 29.52], [-1.36, 2.32, 27.44], [0.08, 10.53, 37.48], [0.56, 9.16, 35.49], [0.08, 10.53, 33.51], [0.57, 9.14, 31.52], [0.09, 10.5, 29.58], [0.52, 9.22, 27.54], [-0.41, 5.74, 37.48], [0.08, 4.37, 35.49], [-0.41, 5.74, 33.51], [0.09, 4.37, 31.51], [-0.41, 5.76, 29.53], [0.05, 4.39, 27.6], [-2.82, 6.43, 37.48], [-2.34, 5.06, 35.49], [-2.82, 6.43, 33.51], [-2.34, 5.05, 31.52], [-2.83, 6.43, 29.52], [-2.36, 5.0, 27.61], [3.46, 7.11, 37.48], [-0.41, 11.9, 35.49], [3.46, 7.11, 33.51], [-0.41, 11.91, 31.53], [3.45, 7.15, 29.55], [-0.36, 11.9, 27.72], [-1.37, 8.48, 37.48], [-0.89, 7.11, 35.49], [-1.37, 8.48, 33.51], [-0.9, 7.12, 31.5], [-1.38, 8.49, 29.44], [-0.92, 7.02, 27.5], [0.56, 3.01, 37.48], [-3.31, 7.79, 35.49], [0.56, 3.01, 33.51], [-3.31, 7.8, 31.52], [0.57, 3.01, 29.52], [-3.34, 7.83, 27.52], [2.01, 5.06, 37.48], [-1.86, 9.85, 35.49], [2.01, 5.06, 33.51], [-1.84, 9.84, 31.5], [2.01, 5.07, 29.53], [-1.9, 9.98, 27.49]], "largest_force_eV_per_A": 0.072}, "run_times": ["structure search with the learned potential PET-MAD and D3 (108 atoms): 115 s on 16 vCPUs (AMD EPYC).", "r²SCAN+rVV10 potentials and edges of a bulk crystal in our DFT code (3 atoms): 10 s on 16 vCPUs (AMD EPYC).", "HSE06 band edges of a bulk crystal in our DFT code (3 atoms): 6 s on 16 vCPUs (AMD EPYC).", "r²SCAN+rVV10 relaxation of a slab in our DFT code (108 atoms): 5,435 s on 16 vCPUs (Intel Xeon).", "r²SCAN+rVV10 relaxation of a slab in our DFT code, 3 runs (54 to 108 atoms): 30 to 1,008 s each on 16 vCPUs (AMD EPYC).", "r²SCAN+rVV10 single point of a slab in our DFT code (108 atoms): 873 s on 60 vCPUs (Intel Xeon).", "r²SCAN+rVV10 single point of a slab in our DFT code, 2 runs (54 atoms): 57 to 60 s each on 16 vCPUs (AMD EPYC)."]}